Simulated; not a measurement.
{"formula": "Cd(NH3)2Br2", "space_group": "C2/m", "property": "effective masses", "method": {"name": "r²SCAN+rVV10 without spin–orbit coupling or phonons, as the bare bands' conductivity masses, averaged over each edge's carriers at 300 K", "program": "The DFT code and BoltzTraP2 26.3.1", "known_error": "In our tests against HSE06 with spin–orbit coupling, r²SCAN's mean masses were 8% off for the electrons of 12 semiconductors and 13% off for the holes of nine, which were mostly too light."}, "notes": ["A carrier's mass is the harmonic mean over directions.", "The distance to the next band is the least at one k-point, among the states within 0.1 eV of the edge.", "The remaining notes are on the crystal's structure and ground state.", "The gap in r²SCAN+rVV10 is typically 20 to 30% too narrow, by our tests."], "values": {"electron_mass_mₑ": 0.34, "electron_masses_by_direction_mₑ": {"at 10° from the normal to the ab plane": 0.32, "along b": 0.33, "at 10° from a": 0.37}, "electron_density_of_states_mass_mₑ": 0.34, "effective_density_of_conduction_states_at_300_K_per_cm3": 4.9e+18, "conduction_bottom_at": "Γ", "distance_to_the_next_conduction_band_eV": 2.24, "hole_mass_mₑ": 1.9, "hole_masses_by_direction_mₑ": {"at 7° from [101]": 1.6, "at 31° from [10−1]": 2.2, "along b": 2.2}, "hole_density_of_states_mass_mₑ": 5.6, "effective_density_of_valence_states_at_300_K_per_cm3": 3.4e+20, "valence_top_at": "Γ", "distance_to_the_next_valence_band_eV": 0.04}, "structure": {"cell": {"a": 8.46, "b": 8.387, "c": 4.115, "beta": 90.21}, "sites": [["Cd", "2a", 0, 0, 0], ["N", "4i", 0.2668, 0, 0.0085], ["H", "4i", 0.3157, 0, 0.7832], ["H", "8j", 0.1894, 0.4026, 0.8729], ["Br", "4h", 0, 0.2359, 0.5]], "relaxed_in": "r²SCAN+rVV10", "starting_structure": "a guess, made by putting other elements into another crystal's structure, and relaxing or resizing it with learned potentials"}, "ground_state": {"method": "r²SCAN+rVV10", "program": "dft", "energy_above_hull_meV_per_atom": 0, "magnetic_order": "none"}, "run_times": {"this_property": ["r²SCAN+rVV10 single point with band energies, 5 runs (11 atoms, 64 k-points): from 6 s (bands at 108 k-points) to 7 s (bands at 289 k-points) on 16 vCPUs (AMD EPYC), summing to 31 s.", "BoltzTraP2, band interpolation and Boltzmann transport (11 atoms, 4 bands, 626 irreducible k-points): 6 s on 4 vCPUs (AMD EPYC).", "Together these used 8.7 vCPU-minutes."]}}